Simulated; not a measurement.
{"formula": "Cs2KGdAt6", "space_group": "Fm-3m", "property": "magnetocrystalline anisotropy and orbital moments", "method": {"name": "r²SCAN with spin–orbit coupling, by second variation with a local stand-in for r²SCAN's exchange–correlation kernel in the spins' response", "program": "dft", "known_error": "We haven't tested its orbital moments against measurements."}, "notes": ["These values belong to the calculated collinear order, which may well not be the real one, and another order would have others.", "The crystal and its order are cubic, so to second order in the coupling no direction is favoured. The fourth-order constant that is left isn't calculated.", "Orbital moments are means over a site's atoms, within atomic spheres, in second variation, and positive where parallel to the atom's spin.", "The finest k-mesh has 16 points, with 283 empty bands and a smearing of 0.05 eV.", "The remaining notes are on the crystal's structure and ground state.", "Nearly all the compounds of At from which the hull is built are copies of like elements' compounds, so a missing competing phase is likelier than usual.", "Spin–orbit coupling, left out unless a result names it, is strong in At. In our r²SCAN tests it raised four astatides' formation energies by 0.2 eV per At atom, lowered KAtF₄'s by as much, and narrowed the astatides' gaps by up to 0.9 eV.", "The gap in r²SCAN+rVV10 is typically 20 to 30% too narrow, by our tests.", "With spin–orbit coupling a gap in r²SCAN+rVV10 is usually too narrow, so it needn't be nearer the real one than the gap without.", "r²SCAN+rVV10 can choose the wrong magnetic order, or give one to a crystal that really has none."], "caution": "The crystal's structure or ground state is in some doubt; see the notes after the results.", "structure": {"cell": {"a": 12.874}, "sites": [["Cs", "8c", 0.25, 0.25, 0.25], ["K", "4a", 0, 0, 0], ["Gd", "4b", 0.5, 0.5, 0.5], ["At", "24e", 0.259, 0, 0]], "relaxed_in": "r²SCAN+rVV10", "starting_structure": "a guess, made by putting other elements into another crystal's structure, with its cell estimated from like compounds, by learned potentials and a fit to DFT's volumes"}, "values": {"anisotropy_constant_MJ_per_m3": null, "spin_magnetisation_T": 0.15, "orbital_moments_μB": {"spins along a": {"Gd": 0.059}}}, "ground_state": {"method": "r²SCAN+rVV10", "program": "dft", "energy_above_hull_meV_per_atom": 59, "magnetic_order": "ferromagnetic", "kind_of_order_is_decided_in_this_method": false}, "notes_on_the_results": {"notes": ["Spin–orbit coupling is added to the collinear state by second variation. In r²SCAN the spin moments within atomic spheres are Gd 7.01 μB. Without spin–orbit coupling, and on a rough k-mesh, the gap is about 2.4 eV.", "The remaining notes are on the crystal's structure and ground state.", "The magnetic order is undecided, since the lowest states are too close to rank with confidence. The spins lie 9.1 Å or more apart and hardly couple, so they would be paramagnetic at all but the lowest temperatures."]}, "run_times": {"this_property": ["r²SCAN single point with force-theorem magnetic anisotropy (10 atoms, 16 k-points, spin-polarised): 93 s on 4 vCPUs (Intel Xeon)."]}}